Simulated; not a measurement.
{"material": "Fm-3m HfN(100) on P-1 HfZrO₄(001) [baddeleyite (001)]", "family": "metals on semiconductors and insulators", "design": {"substrate": "HfZrO4", "film": "HfN", "fit": 1}, "method": "One abrupt interface between two stoichiometric slabs in vacuum, at 0 K, with the film strained to the substrate. Indices are on the axes of each space group's standard setting. Each crystal was relaxed beforehand in r²SCAN+rVV10 in VASP. The learned potential PET-MAD ranked its faces and endings, and with D3 chose the arrangement, and but for magnetic metals and some other magnets set the film's thinning and inner displacements and each slab's far face, which DFT holds as they are. r²SCAN+rVV10 in our DFT code (PAW, 480 eV, dipole correction) relaxed up to 6 Å on each side of the interface, and the same atoms of each slab alone, for up to three pairs of endings. The values are those of the pair with the highest work of separation less the cost of its two cuts, which is the potential's less what the bare slabs gain in DFT. Band edges are those of the unstrained bulk crystals in HSE06, plus any spin–orbit shift from r²SCAN in VASP, lined up by the atoms' potentials in each slab's middle, and followed to the interface along any field there.", "check_against_measurements": {"summary": "The barriers were compared with published measurements on 249 pairs, whatever face was measured and with a pair's two barriers related by its measured gap, and were 0.45 eV off for electrons and 0.53 for holes (root mean square), with the largest misses on wide gaps. Their differences between two substrates under one metal beat predicting none, though for electrons only narrowly without the gaps of over 5 eV, but those between two metals on one substrate didn't: they were 0.44 eV off against 0.38, though 70% of those measured at 0.2 eV or more had the right sign. The works were compared with those of 62 pairs, mostly from liquid drops on ceramics or glass and then raised by 28% (the median by which the solid metals' calculated surface energies exceed their liquids' measured surface tensions), and were 0.76 J/m² too high on average, most of all on nitrides, SiC and diamond, and their differences were worse than predicting none (1.04 against 0.54 J/m²). The dipole is unchecked. Where two metals' barriers were calculated to differ by 0.65 eV or more, the measured difference was typically a third of that, so a ranking of metals is the calculation's, and may not hold in real contacts. The 25 electron barriers that were calculated at 0.6 eV or less, with 1.5 eV or more for holes, were 0.5 eV too low on average. About a fifth of the library was added after this comparison: most of its magnets, ordered alloys and semimetals, every crystal of over 24 atoms, and those with Pr, Nd or a noble gas. Eleven electron barriers with those metals, seven of them Cr's, were then 0.77 eV off, or 0.43 without Cr on BN, which was 2.2 eV too low. Three more were stopped unfinished.", "properties": {"electron barrier": {"bar": "missed, with an error in a change of substrate of 0.63 eV, against a bar of 0.40 and 1.31 for predicting no change", "least_change_taken_as_resolved": "0.65 eV"}, "hole barrier": {"bar": "missed, with an error in a change of substrate of 0.80 eV, against a bar of 0.40 and 1.71 for predicting no change", "least_change_taken_as_resolved": "0.8 eV"}}, "failed": {"a barrier's change between two metals on one substrate": "an error of 0.44 eV, against a bar of 0.40 and 0.38 for predicting no change", "work of separation": "an error in a change of 1.04 J/m², against a bar of 0.45 and 0.54 for predicting no change"}}, "known_limit": "Against measurements of liquid metals on crystals with a gap, this method's works of separation did worse than predicting no change. They are those of ideal, clean faces, and can be many times the measured ones, above all on diamond, SiC and nitrides.", "warnings": ["HfZrO₄ is a small ordered cell, which stands for a crystal whose mixed atoms are usually disordered. Its gap and band edges may differ from a random one's by a few tenths of an eV.", "Nothing tests how far the two crystals would react in time, or whether this interface could be grown. Other faces, endings or oxygen contents can give very different values."], "caution": "Some of these results are doubtful; see the notes after them.", "substrate": {"formula": "HfZrO4", "space_group": "P-1", "lattice_lengths_A": [5.118, 5.194, 5.295], "face": "(001)", "cells_in_the_ending": 1, "outer_planes_before_relaxing": "O, ZrO at 0.8 Å, HfO at 1.6 Å, O₂ at 2.5 Å (the cut goes through a plane of O₂, and leaves it partly filled, with O)", "on_the_relaxed_bare_face": "each element's outermost atom lies at a depth of 0.0 Å for O, 0.9 Å for Zr and 1.2 Å for Hf", "hse06_gap_eV": 5.37, "r2scan_rvv10_gap_without_spin_orbit_coupling_eV": 4.29, "spin_orbit_coupling_included": true, "bare_ionisation_energy_eV": 8.3, "bare_electron_affinity_eV": 2.93}, "film": {"formula": "HfN", "space_group": "Fm-3m", "lattice_lengths_A": [4.514, 4.514, 4.514], "face": "(100)", "cells_in_the_ending": 1, "outer_planes_before_relaxing": "HfN, HfN at 2.3 Å", "on_the_relaxed_bare_face": "each element's outermost atom lies at a depth of 0.0 Å for N and 0.1 Å for Hf", "note": "The lattice lengths are the unstrained crystal's, and the bare levels the strained film's.", "bare_work_function_eV": 2.2}, "fit": "5 cells of HfN(100) on 2 of HfZrO₄(001), with [031] along [1-10], in 53.2 Å² and 156 atoms; the film is strained by +2.9% and +1.4% in the plane and −0.5% along its normal", "values": {"electron_barrier_eV": 0.47, "hole_barrier_eV": 4.9, "work_of_separation_J_per_m2": 2.03, "shortest_distance_across_A": 2.05, "interface_dipole_eV": -1.2}, "standard_errors": {}, "definitions": {"electron_barrier_eV": "The substrate's conduction edge less the Fermi level.", "hole_barrier_eV": "The Fermi level less the substrate's valence edge.", "work_of_separation_J_per_m2": "The energy to part the interface into two relaxed slabs, with the film still strained.", "shortest_distance_across_A": "The shortest distance between an atom of the substrate and one of the film.", "interface_dipole_eV": "How far joining raises the film's levels against the substrate's, from where a common vacuum level puts them."}, "search": ["the learned potential PET-MAD, with D3's dispersion, relaxed 32 placings of 2 pairs of endings, and has a work of separation of 2.12 J/m² for this one", "HfZrO₄ ends, before relaxing and in one cell of its face, in O, ZrO at 0.8 Å, HfO at 1.6 Å, O₂ at 2.5 Å (the cut goes through a plane of O₂, and leaves it partly filled, with O)", "HfN ends, before relaxing and in one cell of its face, in HfN, HfN at 2.3 Å", "HfZrO₄'s indices are on its ordered cell's axes, and its (001) is the (001) face of its parent baddeleyite"], "other_endings": ["in the same DFT with HfZrO₄ ending in O, HfO at 0.8 Å, ZrO at 1.5 Å, O₂ at 2.5 Å (the cut goes through a plane of O₂, and leaves it partly filled, with O), which ranks 0.13 J/m² behind: electron barrier 0.77 eV, hole barrier 4.60 eV, dipole −1.56 eV and work of separation 1.95 J/m², with a bare ionisation energy of 8.36 eV for HfZrO₄ and Hf–O nearest across (its joined cell's furthest atom, of O, moved 1.36 Å; less sure, for a rearranged joined cell)"], "bonding": "shortest distance across 2.05 Å (Hf–O, the film's atom first); contacts within 1.17 times their covalent radii and 0.7 Å of both atoms' shortest: Hf–O 9.4 per nm² at 2.05–2.21 Å, N–Zr 1.9 per nm² at 2.34 Å, N–Hf 1.9 per nm² at 2.44 Å", "structure": {"cell_A": [[-5.106, 5.194, 0.0], [-5.131, -5.194, 0.0], [0.0, 0.0, 48.0]], "symbols": "O O Zr Hf O O O O Hf Zr O O O O Zr Hf O O O O Hf Zr O O O O Zr Hf O O O O Hf Zr O O O O Zr Hf O O O O Hf Zr O O O O Zr Hf O O O O Hf Zr O O O O Zr Hf O O O O Hf Zr O O O O Zr Hf O O O O Hf Zr O O O O Zr Hf O O O O Hf Zr O O Hf N Hf N Hf N Hf N Hf N Hf N Hf N Hf N Hf N Hf N Hf N Hf N Hf N Hf N Hf N Hf N Hf N Hf N Hf N Hf N Hf N Hf N Hf N Hf N Hf N Hf N Hf N Hf N Hf N Hf N", "substrate_atoms": 96, "positions_from_the_learned_potential_A": [[-7.44, -1.47, 7.22], [-5.14, -4.12, 7.57], [-8.68, -0.18, 8.12], [-6.31, -2.71, 8.4], [-4.76, 3.68, 8.88], [-2.76, 1.36, 9.29], [-7.5, -1.19, 9.79], [-5.56, -3.47, 10.33], [-3.85, 2.86, 10.71], [-1.61, 0.26, 11.09], [-5.05, 4.31, 11.45], [-3.2, 1.36, 12.05], [-7.86, -1.33, 12.36], [-0.9, 0.89, 13.04], [-9.41, -0.19, 13.32], [-7.2, -2.78, 13.74], [-5.47, -1.71, 14.02], [-3.63, 1.3, 14.73], [-8.27, -1.25, 14.94], [-6.44, -3.44, 15.65], [-4.7, 2.83, 15.92], [-2.49, 0.24, 16.35], [-5.88, -0.85, 16.63], [-4.07, 1.37, 17.34], [-8.69, -1.33, 17.55], [-1.76, 0.88, 18.27], [-5.15, -0.21, 18.54], [-2.93, 2.4, 18.97], [-6.34, -1.72, 19.25], [-4.5, 1.28, 19.95], [-4.0, 3.93, 20.17], [-2.18, 1.75, 20.87], [-5.58, -2.38, 21.15], [-3.36, 0.23, 21.57], [-6.75, -0.86, 21.85], [-4.94, 1.33, 22.59], [-4.43, 3.86, 22.81], [-2.57, 0.98, 23.55], [-6.02, -0.26, 23.84], [-3.85, 2.41, 24.12], [-7.46, -1.52, 24.86], [-5.38, -3.9, 25.1], [-4.87, 3.82, 25.46], [-2.49, 1.44, 27.2], [-5.79, -2.95, 26.89], [-4.35, 0.17, 27.02], [-6.44, -0.87, 27.37], [-4.73, -4.66, 27.47], [-2.32, -1.47, 7.22], [-5.13, 1.07, 7.57], [-3.56, -0.18, 8.12], [-6.3, 2.48, 8.4], [-4.77, -1.52, 8.88], [-7.87, 1.36, 9.29], [-2.38, -1.19, 9.79], [-5.55, 1.72, 10.33], [-3.86, -2.34, 10.71], [-6.73, 0.26, 11.09], [-5.06, -0.89, 11.45], [-8.32, 1.36, 12.05], [-2.74, -1.33, 12.36], [-6.02, 0.89, 13.04], [-4.29, -0.19, 13.32], [-7.19, 2.41, 13.74], [-5.46, 3.48, 14.02], [-8.75, 1.3, 14.73], [-3.15, -1.25, 14.94], [-6.43, 1.76, 15.65], [-4.72, -2.37, 15.92], [-7.61, 0.24, 16.35], [-5.87, 4.34, 16.63], [-4.09, -3.83, 17.34], [-3.58, -1.33, 17.55], [-6.88, 0.88, 18.27], [-5.14, 4.99, 18.54], [-2.95, -2.79, 18.97], [-6.32, 3.47, 19.25], [-4.51, -3.91, 19.95], [-4.01, -1.26, 20.17], [-7.29, 1.75, 20.87], [-5.57, 2.82, 21.15], [-8.47, 0.23, 21.57], [-1.63, -0.86, 21.85], [-4.94, -3.86, 22.57], [-4.46, -1.34, 22.85], [-7.68, 0.9, 23.45], [-0.9, -0.19, 23.77], [-3.86, -2.84, 24.15], [-2.15, -1.67, 24.52], [-5.08, 1.14, 25.19], [-4.82, -1.45, 25.53], [-7.81, 1.32, 25.93], [-6.6, 2.86, 26.34], [-8.36, -0.48, 26.53], [-2.99, -1.44, 27.39], [-5.28, 2.03, 27.54], [-4.41, 0.32, 40.6], [-6.46, -0.72, 40.78], [-6.47, -0.72, 38.45], [-4.42, 0.32, 38.48], [-4.42, 0.32, 36.21], [-6.47, -0.72, 36.21], [-6.47, -0.72, 33.96], [-4.42, 0.32, 33.96], [-4.41, 0.31, 31.7], [-6.46, -0.72, 31.72], [-6.54, -0.7, 29.51], [-4.38, 0.24, 29.33], [-3.38, 3.44, 40.6], [-5.43, 2.4, 40.78], [-5.44, 2.4, 38.45], [-3.38, 3.43, 38.48], [-3.39, 3.44, 36.21], [-5.44, 2.4, 36.21], [-5.43, 2.39, 33.98], [-3.39, 3.43, 33.99], [-3.37, 3.43, 31.73], [-5.44, 2.4, 31.76], [-5.41, 2.42, 29.56], [-8.54, -1.72, 29.4], [-1.35, -0.72, 40.6], [-3.4, -1.76, 40.78], [-3.4, -1.76, 38.45], [-1.35, -0.72, 38.48], [-1.35, -0.72, 36.21], [-3.4, -1.76, 36.21], [-3.41, -1.76, 33.96], [-1.35, -0.72, 34.01], [-1.36, -0.71, 31.77], [-3.4, -1.77, 31.71], [-3.3, -1.81, 29.49], [-1.33, -0.74, 29.56], [-5.45, -2.8, 40.6], [-2.36, 1.36, 40.78], [-2.37, 1.36, 38.45], [-5.45, -2.8, 38.48], [-5.45, -2.8, 36.21], [-2.37, 1.36, 36.21], [-2.37, 1.36, 33.96], [-5.45, -2.8, 33.96], [-5.47, -2.79, 31.69], [-2.37, 1.35, 31.71], [-2.4, 1.37, 29.49], [-5.48, -2.78, 29.28], [-7.48, 1.36, 40.6], [-9.53, 0.32, 40.78], [-9.53, 0.32, 38.45], [-7.48, 1.36, 38.48], [-7.49, 1.36, 36.21], [-9.54, 0.32, 36.21], [-9.54, 0.32, 33.98], [-7.49, 1.36, 34.0], [-7.49, 1.35, 31.75], [-9.54, 0.32, 31.74], [-9.58, 0.31, 29.54], [-7.49, 1.35, 29.48]], "relaxed_positions_A": [[-7.44, -1.47, 7.22], [-5.14, -4.12, 7.57], [-8.68, -0.18, 8.12], [-6.31, -2.71, 8.4], [-4.76, 3.68, 8.88], [-2.76, 1.36, 9.29], [-7.5, -1.19, 9.79], [-5.56, -3.47, 10.33], [-3.85, 2.86, 10.71], [-1.61, 0.26, 11.09], [-5.05, 4.31, 11.45], [-3.2, 1.36, 12.05], [-7.86, -1.33, 12.36], [-0.9, 0.89, 13.04], [-9.41, -0.19, 13.32], [-7.2, -2.78, 13.74], [-5.47, -1.71, 14.02], [-3.63, 1.3, 14.73], [-8.27, -1.25, 14.94], [-6.44, -3.44, 15.65], [-4.7, 2.83, 15.92], [-2.49, 0.24, 16.35], [-5.88, -0.85, 16.63], [-4.07, 1.37, 17.34], [-8.69, -1.33, 17.55], [-1.76, 0.88, 18.27], [-5.15, -0.21, 18.54], [-2.93, 2.4, 18.97], [-6.34, -1.72, 19.25], [-4.5, 1.28, 19.95], [-4.0, 3.93, 20.17], [-2.18, 1.75, 20.87], [-5.58, -2.38, 21.15], [-3.36, 0.23, 21.57], [-6.75, -0.86, 21.85], [-4.93, 1.35, 22.54], [-4.44, 3.85, 22.77], [-2.57, 0.97, 23.5], [-6.02, -0.26, 23.87], [-3.84, 2.4, 24.1], [-7.46, -1.53, 24.79], [-5.38, -3.92, 25.1], [-4.85, 3.8, 25.41], [-2.48, 1.44, 27.29], [-5.73, -2.92, 26.98], [-4.32, 0.07, 27.08], [-6.6, -0.93, 27.39], [-4.73, -4.72, 27.5], [-2.32, -1.47, 7.22], [-5.13, 1.07, 7.57], [-3.56, -0.18, 8.12], [-6.3, 2.48, 8.4], [-4.77, -1.52, 8.88], [-7.87, 1.36, 9.29], [-2.38, -1.19, 9.79], [-5.55, 1.72, 10.33], [-3.86, -2.34, 10.71], [-6.73, 0.26, 11.09], [-5.06, -0.89, 11.45], [-8.32, 1.36, 12.05], [-2.74, -1.33, 12.36], [-6.02, 0.89, 13.04], [-4.29, -0.19, 13.32], [-7.19, 2.41, 13.74], [-5.46, 3.48, 14.02], [-8.75, 1.3, 14.73], [-3.15, -1.25, 14.94], [-6.43, 1.76, 15.65], [-4.72, -2.37, 15.92], [-7.61, 0.24, 16.35], [-5.87, 4.34, 16.63], [-4.09, -3.83, 17.34], [-3.58, -1.33, 17.55], [-6.88, 0.88, 18.27], [-5.14, 4.99, 18.54], [-2.95, -2.79, 18.97], [-6.32, 3.47, 19.25], [-4.51, -3.91, 19.95], [-4.01, -1.26, 20.17], [-7.29, 1.75, 20.87], [-5.57, 2.82, 21.15], [-8.47, 0.23, 21.57], [-1.63, -0.86, 21.85], [-4.94, -3.84, 22.54], [-4.47, -1.34, 22.83], [-7.69, 0.89, 23.43], [-0.9, -0.18, 23.79], [-3.85, -2.84, 24.19], [-2.14, -1.67, 24.47], [-5.08, 1.12, 25.14], [-4.8, -1.49, 25.56], [-7.86, 1.38, 25.91], [-6.53, 2.85, 26.3], [-8.38, -0.44, 26.48], [-2.7, -1.32, 27.36], [-5.31, 1.96, 27.55], [-4.47, 0.26, 40.61], [-6.52, -0.78, 40.79], [-6.53, -0.78, 38.47], [-4.47, 0.26, 38.5], [-4.48, 0.26, 36.23], [-6.53, -0.78, 36.23], [-6.52, -0.78, 33.96], [-4.48, 0.26, 34.0], [-4.46, 0.23, 31.74], [-6.52, -0.78, 31.71], [-6.58, -0.75, 29.52], [-4.43, 0.2, 29.41], [-3.44, 3.37, 40.61], [-5.49, 2.34, 40.79], [-5.49, 2.34, 38.47], [-3.44, 3.37, 38.5], [-3.45, 3.38, 36.23], [-5.5, 2.34, 36.23], [-5.5, 2.34, 33.97], [-3.44, 3.36, 34.04], [-3.45, 3.4, 31.79], [-5.47, 2.32, 31.73], [-5.47, 2.37, 29.56], [-8.58, -1.81, 29.53], [-1.41, -0.78, 40.61], [-3.45, -1.82, 40.79], [-3.46, -1.82, 38.47], [-1.41, -0.78, 38.5], [-1.41, -0.78, 36.23], [-3.46, -1.82, 36.23], [-3.46, -1.82, 33.97], [-1.41, -0.77, 34.05], [-1.41, -0.8, 31.81], [-3.46, -1.82, 31.65], [-3.42, -1.87, 29.38], [-1.37, -0.79, 29.63], [-5.5, -2.86, 40.61], [-2.42, 1.3, 40.79], [-2.43, 1.3, 38.47], [-5.51, -2.86, 38.5], [-5.51, -2.86, 36.23], [-2.43, 1.3, 36.23], [-2.43, 1.28, 33.97], [-5.51, -2.86, 34.0], [-5.5, -2.86, 31.72], [-2.43, 1.3, 31.7], [-2.41, 1.3, 29.46], [-5.56, -2.87, 29.42], [-7.54, 1.3, 40.61], [-9.59, 0.26, 40.79], [-9.59, 0.26, 38.47], [-7.54, 1.3, 38.5], [-7.55, 1.3, 36.23], [-9.6, 0.26, 36.23], [-9.6, 0.27, 33.97], [-7.54, 1.3, 34.03], [-7.55, 1.31, 31.78], [-9.61, 0.27, 31.73], [-9.61, 0.22, 29.55], [-7.55, 1.3, 29.52]], "largest_force_eV_per_A": 0.038}, "notes_on_the_results": {"warnings": ["HfZrO₄'s bare levels, and so the dipole, are those of its partly filled plane, and may be far from a real surface's. So may the line-up, where the crystals hardly bond.", "The joined cell has rearranged, moving an atom of O in HfZrO₄ by 1.4 Å, and another search could end elsewhere."]}, "run_times": ["structure search with the learned potential PET-MAD and D3 (156 atoms): 319 s on 16 vCPUs (AMD EPYC).", "r²SCAN+rVV10 potentials and edges of a bulk crystal in our DFT code (12 atoms): 6 s on 16 vCPUs (AMD EPYC).", "HSE06 band edges of a bulk crystal in our DFT code (12 atoms): 9 s on 16 vCPUs (AMD EPYC).", "r²SCAN+rVV10 relaxation of a slab in our DFT code, 5 runs (60 to 156 atoms): 48 to 1,092 s each on 16 vCPUs (AMD EPYC).", "r²SCAN+rVV10 single point of a slab in our DFT code, 2 runs (156 atoms): 427 to 530 s each on 60 vCPUs (Intel Xeon).", "r²SCAN+rVV10 single point of a slab in our DFT code, 3 runs (60 to 96 atoms): 106 to 245 s each on 16 vCPUs (AMD EPYC)."]}